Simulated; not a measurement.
{"property": "nucleation of a metal on a surface: a small cluster, flat against heaped", "metal": "Re", "atoms": 6, "substrate": "bare β-Si₃N₄(0001)", "series": ["Re clusters on bare β-Si₃N₄(0001), by the number of atoms", "Clusters of 6 atoms on bare β-Si₃N₄(0001), by the metal", "Clusters of 6 Re atoms, by the substrate"], "slab": "The slab was cut from the bulk crystal, with five atomic planes. Its lowest layers are held at the bulk's places, and their cut bonds are capped with H. Its top was annealed with the learned potential PET-MAD-S 1.6, and r²SCAN+rVV10 then chose among several forms. Its cell has 123 atoms. This is the cleaved face, whose threefold Si and twofold N atoms have states in the gap. The crystal's own narrow channels run straight through the slab, to its held back. So a structure in which the slab's atoms have moved far can count some of that gain as binding.", "method": "Plane-wave PAW DFT, with a dipole correction, a 2×2 k-mesh and 0.03 eV of Gaussian smearing, from which the energies are extrapolated to none. r²SCAN+rVV10 (cutoff 510 eV) chose the structures. PBEsol (510 eV) and rev-vdW-DF2 (510 eV) relaxed those again wherever they give a value, with no wider search. All are on r²SCAN+rVV10's lattice. HSE06+D3(BJ) (510 eV) gives single points on r²SCAN+rVV10's structures. In the DFT code each final energy had a search for lower electronic states with collinear spins, which doesn't try every magnetic order. There is no spin–orbit, zero-point or thermal term, and no vibrations were calculated. The free atom is in each method's lowest state, which needn't be the real atom's.", "search": "The learned potentials PET-MAD-S v1.6.0 and PET-OMat-S v1.0.0 (with D3) and a third one relaxed 510 random, grown and altered starts, and any that split or came within 4.3 Å of its periodic image was dropped. r²SCAN+rVV10 at 450 eV on a 1×1 k-mesh shifted off Γ began to relax 24 of their low structures, and went on with 7, of which 3 had the full settings. A potential also chose some of the relaxations' steps, but every structure here ends on DFT's own forces (at most 0.06 eV/Å, or 0.08 in the other relaxed methods).", "definitions": "A cluster is heaped if an atom sits on top of others, or stands over 1.2 Å above one and clearly further from the slab, so an upright one counts. Any other is called flat, and can be tilted, puckered or even three-dimensional. Either may be a saddle. One under which a bond of the slab has parted counts apart, as reacted. Reactions, alloying and defects weren't searched for. But for their difference, the energies are of the lower of flat and heaped, and a positive binding is a gain.", "known_errors": "This method missed our own marks against measurements. In r²SCAN+rVV10, dimers' binding on metals had a median error of 47% (0.09 eV; always guessing the measured median gives 34%), too strong in 6 of 14, with the right sign in 10 of 11 changes over 0.1 eV. Lone atoms' binding, nearly all on metals, had a median error of 26% (0.53 eV; always guessing the measured median gives 15%), too strong in 21 of 26, with the right sign in 48 of 62 changes over 0.1 eV. Whether the flat cluster of six is the lower gave the observed wetting in 50 of 59 pairs, and wrongly said 'wets' in 9 and 'does not wet' in 0, while guessing that metals alone are wetted gets 50. No nitride, silica or passivated face was among these. A search of twice the effort from another seed, on 25 random pairs of this sort, ended over 0.1 eV lower for 8 of 129 structures and as much higher for 1 (by at most 1.2 eV, or 11% of that one's binding against free atoms). It found 6 forms that the first hadn't, and missed 3. With a denser mesh (and a metal one layer thicker) or a wider sheet, the binding per atom of 12 clusters of four against free atoms moved by at most 0.09 eV (2%). Heaped less flat moved by at most 0.11 eV (10% of its mean size), but for one case whose new search missed the lowest heap, by 2.0 eV.", "doubts": ["Some of these results are doubtful; see the notes after them."], "energies_eV": {"heaped less flat, for the whole cluster (positive if flat is lower)": {"r²SCAN+rVV10": -0.68, "PBEsol": -1.24, "rev-vdW-DF2": -1.2, "HSE06+D3(BJ)": -0.07}, "binding per atom, against lone adatoms": {"r²SCAN+rVV10": 0.46, "PBEsol": 0.68, "rev-vdW-DF2": 0.75, "HSE06+D3(BJ)": 0.08}, "binding of the last atom, against a lone adatom": {"r²SCAN+rVV10": 0.79, "PBEsol": 1.2, "rev-vdW-DF2": 1.25}, "energy per atom over the bulk metal": {"r²SCAN+rVV10": 1.74, "PBEsol": 1.77, "rev-vdW-DF2": 1.64}, "binding per atom, against free atoms": {"r²SCAN+rVV10": 6.21, "PBEsol": 7.01, "rev-vdW-DF2": 6.44, "HSE06+D3(BJ)": 5.77}, "binding against two clusters, of 3 and 3 atoms": {"r²SCAN+rVV10": -2.13, "PBEsol": -1.71, "rev-vdW-DF2": -1.53}}, "agreement_on_the_sign": {"heaped less flat, for the whole cluster (positive if flat is lower)": "all 4 methods agree", "binding per atom, against lone adatoms": "all 4 methods agree"}, "structures_in_r²SCAN+rVV10": {"surface_cell_ang": [[13.16, 0.0], [-6.58, 11.4]], "flat": {"shape": "planar", "raised_atoms": 0, "distances_between_neighbours_ang": [2.26, 2.29, 2.38, 2.45, 2.52, 2.59, 2.64, 2.87], "each_atom's_nearest_in_the_slab_ang": ["N 1.94", "N 2.02", "N 1.99", "N 2.08", "N 2.30, Si 2.49", "N 1.99"], "heights_over_the_clean_slab's_highest_atom_but_H_ang": [1.16, 1.21, 1.23, 1.19, 1.49, 1.42], "largest_move_of_a_slab_atom_but_H_ang": 0.46, "bader_charge_e": 1.84, "atoms'_Hirshfeld_moments_muB": [0.6, -0.4, 1.4, 1.4, 1.1, -1.0], "moment_of_the_cell_muB": 4.0, "highest_filled_and_lowest_empty_level_on_the_mesh_from_the_vacuum_eV": [-5.12, -4.58], "binding_within_the_cluster_lifted_off_and_frozen_eV": 17.89, "binding_of_that_frozen_cluster_to_the_slab_eV": 18.71, "distance_to_its_periodic_image_ang": 7.1, "atoms_from_its_middle_ang": ["Re -2.74 1.48 -0.12", "Re -0.55 0.37 -0.07", "Re -2.86 -0.90 -0.05", "Re 1.82 1.21 -0.09", "Re 1.15 -1.56 0.20", "Re 3.19 -0.61 0.13"], "nearest_slab_atoms_ang": ["N -2.43 2.75 -1.56", "N 4.19 -1.03 -1.53", "N -4.17 -1.16 -1.53", "N -0.01 -0.79 -1.64", "N 2.37 2.70 -1.44", "Si -1.25 -2.02 -1.51", "Si -0.73 2.39 -1.48", "Si 1.67 -3.24 -1.56", "Si -4.70 0.48 -1.43", "N -0.13 -3.42 -1.27", "N 2.19 0.35 -2.91", "Si 2.91 1.92 -2.94", "Si 0.48 0.12 -3.02", "Si 3.21 -1.07 -2.97", "Si -3.43 2.78 -2.98", "Si 5.91 -1.28 -1.48", "N -0.24 1.70 -3.01", "Si -3.77 -1.97 -3.00", "N -4.39 1.32 -2.96", "N -2.04 -2.12 -3.05", "Si 1.59 4.14 -1.72"]}, "heaped": {"shape": "three-dimensional", "raised_atoms": 1, "distances_between_neighbours_ang": [2.24, 2.3, 2.33, 2.42, 2.49, 2.56, 2.63, 2.73, 3.03], "each_atom's_nearest_in_the_slab_ang": ["N 2.11, Si 2.37", "N 2.12", "N 2.04, N 2.14, N 2.17", "N 2.01", "N 1.99", "N 4.04"], "heights_over_the_clean_slab's_highest_atom_but_H_ang": [1.24, 1.39, 0.35, 1.25, 1.23, 3.05], "largest_move_of_a_slab_atom_but_H_ang": 0.44, "bader_charge_e": 1.99, "atoms'_Hirshfeld_moments_muB": [0.1, -1.1, 0.7, 0.5, 0.6, -0.2], "moment_of_the_cell_muB": 0.0, "highest_filled_and_lowest_empty_level_on_the_mesh_from_the_vacuum_eV": [-4.75, -3.88], "binding_within_the_cluster_lifted_off_and_frozen_eV": 17.62, "binding_of_that_frozen_cluster_to_the_slab_eV": 19.67, "distance_to_its_periodic_image_ang": 8.3, "atoms_from_its_middle_ang": ["Re -0.26 0.13 -0.18", "Re -2.12 1.67 -0.03", "Re -0.65 3.00 -1.07", "Re 0.06 -2.48 -0.17", "Re 2.20 -1.08 -0.19", "Re 0.76 -1.24 1.63"], "nearest_slab_atoms_ang": ["N 2.92 -2.22 -1.64", "N -1.27 -2.66 -1.66", "N -1.26 4.85 -1.67", "N 0.46 1.31 -1.77", "N -3.57 1.51 -1.57", "N -1.46 2.59 -3.04", "Si -1.77 -1.01 -1.60", "Si 2.19 0.93 -1.58", "Si 1.81 -3.57 -1.57", "Si -0.76 4.26 -3.23", "Si 1.82 4.00 -1.56", "N 0.91 3.93 -3.16", "Si -0.46 1.12 -3.21", "Si 3.42 -1.42 -3.09", "N 2.66 0.16 -3.12", "Si -0.81 -3.52 -3.09", "N -1.49 -0.24 -3.18", "N 0.93 -3.66 -3.12", "Si -3.23 2.40 -3.05", "Si -4.46 0.12 -1.87"]}}, "states_in_HSE06+D3(BJ)": {"flat": {"moment_of_the_cell_muB": 4.0, "highest_filled_and_lowest_empty_level_on_the_mesh_from_the_vacuum_eV": [-5.27, -4.23]}, "heaped": {"moment_of_the_cell_muB": 0.0, "highest_filled_and_lowest_empty_level_on_the_mesh_from_the_vacuum_eV": [-4.97, -3.53]}, "clean slab": {"band_edges_from_the_vacuum_on_a_3x3_mesh_through_Gamma_eV": [-6.75, -3.02]}, "D3's_part_of_heaped_less_flat_which_can_jump_with_coordination_eV": 0.69}, "lone_adatom": {"binding_against_the_free_atom_eV": {"r²SCAN+rVV10": 5.75, "PBEsol": 6.34, "rev-vdW-DF2": 5.68, "HSE06+D3(BJ)": 5.69}, "in_r²SCAN+rVV10": {"each_atom's_nearest_in_the_slab_ang": ["N 2.05, N 2.22, N 2.32"], "heights_over_the_clean_slab's_highest_atom_but_H_ang": [0.31], "largest_move_of_a_slab_atom_but_H_ang": 0.43, "bader_charge_e": 0.94, "atoms'_Hirshfeld_moments_muB": [2.7], "moment_of_the_cell_muB": 3.0, "highest_filled_and_lowest_empty_level_on_the_mesh_from_the_vacuum_eV": [-5.29, -3.85]}}, "free_atom's_unpaired_electrons": {"r²SCAN+rVV10": 5.0, "PBEsol": 5.0, "rev-vdW-DF2": 5.0, "HSE06+D3(BJ)": 5.0}, "bulk_metal_cohesive_energy_eV": {"r²SCAN+rVV10": 7.96, "PBEsol": 8.79, "rev-vdW-DF2": 8.08}, "clean_slab_in_r²SCAN+rVV10": {"band_edges_from_the_vacuum_on_a_3x3_mesh_through_Gamma_eV": [-6.19, -3.34]}, "other_runs": "Those of the lone adatom, the clean slab and the other references are in this pair's record of two atoms, and each smaller cluster's in its own.", "notes_on_the_results": {"doubts": ["The lone adatom is only metastable. A separate search found one that stretches or opens a bond of the surface, and is more strongly bound by 0.27 eV in PBEsol (4% of its binding), 0.65 eV in r²SCAN+rVV10 (10% of its binding) and 0.26 eV in rev-vdW-DF2 (4% of its binding).", "With 2 Re, a flat structure that was about 1.1 eV lower on the rough settings didn't keep that form as it was relaxed further. So the flat one that is left lies high, and the energies that would rest on it are left out.", "With 2 Re a reacted structure lies lower in r²SCAN+rVV10, so the intact ones that the energies use are only metastable.", "The program questioned the state or energy of the heaped cluster in HSE06+D3(BJ) (dispersion_reference_change)."]}, "run_times": ["relaxations with a learned potential, and not DFT, 5 runs (129 atoms): 1 to 25 s each on one shared H100.", "search for a cluster's structures on the learned potential PET-MAD-S v1.6.0 (129 atoms): 1,146 s on 8 vCPUs (AMD EPYC).", "search for a cluster's structures on the learned potential PET-OMat-S v1.0.0 (129 atoms): 765 s on 8 vCPUs (AMD EPYC).", "r²SCAN+rVV10 points of a first look at a cluster, in the DFT code, 11 runs (129 atoms): 16 to 34 s each on one H100.", "r²SCAN+rVV10 points of a first look at a cluster (first steps chosen on PET-MAD-S v1.6.0, corrected to them), in the DFT code, 8 runs (129 atoms): 28 to 51 s each on one H100.", "r²SCAN+rVV10 points of a first look at a cluster (first steps chosen on PET-OMat-S v1.0.0, corrected to them), in the DFT code, 5 runs (129 atoms): 25 to 29 s each on one H100.", "r²SCAN+rVV10 points that relax a cluster, in the DFT code, 2 runs (129 atoms): 17 s each on one H100.", "r²SCAN+rVV10 points that relax a cluster (first steps chosen on PET-OMat-S v1.0.0, corrected to them), in the DFT code, 3 runs (129 atoms): 15 to 92 s each on one H100.", "r²SCAN+rVV10 points that relax a cluster (first steps chosen on PET-MAD-S v1.6.0, corrected to them), in the DFT code, 2 runs (129 atoms): 43 to 44 s each on one H100.", "r²SCAN+rVV10 points that relax a cluster, with the search for lower states, in the DFT code, 2 runs (129 atoms): 46 to 61 s each on one H100.", "r²SCAN+rVV10 points that relax a cluster, with the search for lower states (first steps chosen on PET-MAD-S v1.6.0, corrected to them), in the DFT code (129 atoms): 56 s on one H100.", "PBEsol points that relax a cluster, with the search for lower states, in the DFT code (129 atoms): 38 s on one H100.", "rev-vdW-DF2 points that relax a cluster, with the search for lower states, in the DFT code (129 atoms): 39 s on one H100.", "HSE06+D3(BJ) single point of a cluster on its slab, with the search for lower states, in the DFT code, 2 runs (129 atoms): 83 to 113 s each on one H100.", "r²SCAN+rVV10 single points of a cluster lifted off its slab, with the search for lower states, in the DFT code, 2 runs (6 atoms): 29 to 34 s each on one H100.", "PBEsol points that relax a cluster, with the search for lower states (first steps chosen on PET-MAD-S v1.6.0, corrected to them), in the DFT code (129 atoms): 87 s on one H100.", "rev-vdW-DF2 points that relax a cluster, with the search for lower states (first steps chosen on PET-MAD-S v1.6.0, corrected to them), in the DFT code (129 atoms): 103 s on one H100."]}